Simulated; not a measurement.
{"title": "S dissolved in TiAl₃, between its sites and at its vacancies", "series": ["Light impurities in TiAl₃, at Al vacancies", "Light impurities in TiAl₃, at Ti vacancies", "Light impurities in TiAl₃, between the sites", "S in intermetallic compounds, at vacancies", "S in intermetallic compounds, between the sites"], "method": "Plane-wave PAW DFT in VASP 6.6.1, in a neutral periodic cell of the ideal crystal, of fixed size, with no spin–orbit coupling. The supercells have no spin, though PBEsol tested the guest's main structures for a moment. The learned potentials PET-MAD-S 1.6 and PET-OMat-S 1.0 proposed structures and shaped the optimiser's steps, and give none of the values. r²SCAN relaxed them with quicker settings: a coarse 2×2×2 k-mesh, a smearing of 0.2 eV, a cutoff of 400 eV, and softer PAW datasets, some with fewer semicore shells. Those also gave the guest's force constants, by central differences with the host held still. Its final energies are single points at 500 eV, with the recommended or harder datasets, on a 5×5×4 mesh in the coarse mesh's density (Harris's energy), extrapolated from a smearing of 0.1 eV to none. For those each structure was given any symmetry that it had within 0.1 Å, and stretched to those datasets' lattice, which was relaxed at 800 eV. r²SCAN+rVV10, PBEsol and RPBE gave single points at those structures on the coarse mesh, stretched to each one's own lattice (for r²SCAN+rVV10 only to first order, by the pressure), and take r²SCAN's correction for the mesh and its force constants. Each relaxed its own gases and elements.", "search": "Each potential relaxed the guest from starts all over the crystal and within 2.8 Å of each vacancy, and shook the lowest forms. Forms with a neighbour of another element in the vacancy, and the guest at that neighbour's site, were also sought. r²SCAN screened the unlike low ones by single points, and relaxed the likeliest. A lower form can be missed, and the guest meets no other defect or guest. Twenty random cases were searched again, harder and from another seed but with the same potentials. They gave no lower interstitial, and one trap that was 0.04 eV lower. ", "definitions": "A solution energy is that of putting one guest atom in the crystal, in the lowest form found, and is positive where that costs energy. It's static unless it has the zero-point energies, of the guest and the gas alone. At a vacancy the guest may take the empty site or lie beside it, and the removed atom joins its own pure element (face-centred cubic Al; hexagonal close-packed Ti), so those energies are lower in a crystal that is poor in that element, and the sites are not for one equilibrium. A binding energy is that gained when an interstitial guest meets a vacancy that is already there. A solubility is the guests per host atom in equilibrium with 1 bar of each named gas, for an ideal gas and guests that don't meet. Above about −2 it only says how far the guest's activity must fall for the solution to be dilute, and any compound that the guest forms with the host would cap it. Values at a temperature count the guest's own harmonic vibrations and its equivalent places, but not the host's vibrations, expansion, melting or changes of phase, which can be worth a decade or two. A relaxation volume is the defect's swelling of the crystal at a fixed shape: the rise in the cell's pressure times its volume, over the bulk modulus for an even scaling of the perfect crystal. A free crystal's can differ much where the crystal is anisotropic or its atoms shift under pressure, and a small one even in sign. The strain energy is roughly what the even swelling would release, and hasn't been taken off.", "known_errors": "We found no sound measurement for this sort of guest and host, so these values are unchecked. In tests, a still finer mesh moved solution and binding energies by up to 0.07 eV (6%) in eight cases, harder datasets at 600 eV by up to 0.04 eV (1%) in six, and a self-consistent density moved five solution energies by up to 0.03 eV (1%). Seventeen metals' vacancies were within 3% of a second program's. The fine mesh's own correction can be 0.6 eV (20 to 60%), so the other methods, which borrow it, aren't wholly independent. The cell's size wasn't tested. Relaxation volumes come from the coarse mesh, and were up to 12% off for five interstitials, and probably about 20% for copper's vacancy, though one doubtful test gave 50%.", "host": {"name": "TiAl₃", "structure": "TiAl₃ type", "space_group": "I4/mmm (139)", "r²SCAN lattice constants, Å": [3.824, 3.824, 8.559], "r²SCAN bulk modulus, under a uniform stretch with no relaxation, GPa": 115, "supercell": "108 sites, about 11 Å or more from their images", "formation energy, eV per atom": {"r²SCAN": -0.44, "r²SCAN+rVV10": -0.44, "PBEsol": -0.4, "RPBE": -0.39}, "r²SCAN mean Bader charges, e": {"Ti": 0.91, "Al": -0.31}}, "forms": {"as an interstitial": {"solution energy, eV": {"from S₂ gas": {"static": {"r²SCAN": 1.41, "r²SCAN+rVV10": 1.25, "PBEsol": 0.84, "RPBE": 1.52}, "with zero-point energies": {"r²SCAN": 1.45, "r²SCAN+rVV10": 1.3, "PBEsol": 0.88, "RPBE": 1.57}}, "from H₂S, leaving H₂": {"static": {"r²SCAN": 2.23, "r²SCAN+rVV10": 2.07, "PBEsol": 1.8, "RPBE": 2.29}, "with zero-point energies": {"r²SCAN": 2.16, "r²SCAN+rVV10": 2.0, "PBEsol": 1.74, "RPBE": 2.23}}}, "agreement": "r²SCAN, r²SCAN+rVV10, PBEsol and RPBE put the static solution energy from S₂ gas from 0.84 to 1.52 eV, a spread of 48% of r²SCAN's value.", "log₁₀ of the solubility in this form": {"under S₂": {"100 °C": {"r²SCAN": -24.9, "r²SCAN+rVV10": -22.8, "PBEsol": -17.2, "RPBE": -26.5}, "400 °C": {"r²SCAN": -16.2, "r²SCAN+rVV10": -15.0, "PBEsol": -11.9, "RPBE": -17.1}, "800 °C": {"r²SCAN": -12.1, "r²SCAN+rVV10": -11.4, "PBEsol": -9.4, "RPBE": -12.7}}, "under H₂S and H₂": {"100 °C": {"r²SCAN": -32.8, "r²SCAN+rVV10": -30.7, "PBEsol": -27.1, "RPBE": -33.8}, "400 °C": {"r²SCAN": -19.6, "r²SCAN+rVV10": -18.4, "PBEsol": -16.4, "RPBE": -20.1}, "800 °C": {"r²SCAN": -13.3, "r²SCAN+rVV10": -12.5, "PBEsol": -11.3, "RPBE": -13.6}}}, "r²SCAN's lowest form": {"form": "The guest lies 1.91 Å from the nearest site, which is one of Ti.", "guest's nearest atoms' distances, Å": {"Ti": [2.18, 2.18], "Al": [2.24, 2.24, 2.4, 2.4]}, "guest's Bader charge, e": -2.25, "guest's Bader volume, Å³": 21.2, "quanta of the guest's vibrations, meV": [30, 47, 63], "relaxation volume, Å³": 21.8, "strain energy of the fixed cell, eV": 0.1, "atoms around the guest (x y z from it, Å)": "Ti 2.18 0.00 0.00; Ti -2.18 0.00 0.00; Al 0.00 2.24 0.00; Al 0.00 -2.24 0.00; Al 0.00 0.00 -2.40; Al 0.00 0.00 2.40; Al 1.96 1.93 -2.16; Al -1.96 1.93 -2.16; Al 1.96 -1.93 -2.16; Al -1.96 -1.93 -2.16; Al -1.96 1.93 2.16; Al 1.96 1.93 2.16; Al -1.96 -1.93 2.16; Al 1.96 -1.93 2.16"}}, "at the Al vacancy": {"site": "Al has 2 kinds of site, and its lowest vacancy found is on the Wyckoff site 2b with or without the guest.", "lone vacancy's formation energy, eV": {"r²SCAN": 2.55, "r²SCAN+rVV10": 2.61, "PBEsol": 2.56, "RPBE": 2.29}, "solution energy, with the making of the vacancy, eV": {"from S₂ gas": {"static": {"r²SCAN": -0.65, "r²SCAN+rVV10": -0.87, "PBEsol": -1.16, "RPBE": -0.35}, "with zero-point energies": {"r²SCAN": -0.63, "r²SCAN+rVV10": -0.84, "PBEsol": -1.14, "RPBE": -0.33}}, "from H₂S, leaving H₂": {"static": {"r²SCAN": 0.16, "r²SCAN+rVV10": -0.05, "PBEsol": -0.19, "RPBE": 0.42}, "with zero-point energies": {"r²SCAN": 0.07, "r²SCAN+rVV10": -0.14, "PBEsol": -0.29, "RPBE": 0.33}}}, "binding energy, eV": {"static": {"r²SCAN": 4.61, "r²SCAN+rVV10": 4.73, "PBEsol": 4.55, "RPBE": 4.16}, "with zero-point energies": {"r²SCAN": 4.64, "r²SCAN+rVV10": 4.76, "PBEsol": 4.58, "RPBE": 4.19}}, "agreement": "r²SCAN, r²SCAN+rVV10, PBEsol and RPBE put the static binding energy from 4.16 to 4.73 eV, a spread of 12% of r²SCAN's value.", "log₁₀ of the vacancies per host atom that would trap half of the guests": {"100 °C": {"r²SCAN": -63.2, "r²SCAN+rVV10": -64.8, "PBEsol": -62.4, "RPBE": -57.1}, "400 °C": {"r²SCAN": -35.4, "r²SCAN+rVV10": -36.3, "PBEsol": -35.0, "RPBE": -32.0}, "800 °C": {"r²SCAN": -22.5, "r²SCAN+rVV10": -23.1, "PBEsol": -22.2, "RPBE": -20.4}}, "in r²SCAN": {"form": "The guest is on a site of Al, 0.0 Å from its centre.", "guest's nearest atoms' distances, Å": {"Ti": [2.47, 2.47, 2.47, 2.47], "Al": [2.96, 2.96, 2.96, 2.96, 2.96, 2.96, 2.96, 2.96]}, "guest's Bader charge, e": -1.46, "guest's Bader volume, Å³": 19.8, "quanta of the guest's vibrations, meV": [26, 32, 32], "relaxation volume, Å³": -3.4, "strain energy of the fixed cell, eV": 0.0, "atoms around the guest (x y z from it, Å)": "Ti 1.75 -1.75 0.00; Ti -1.75 -1.75 0.00; Ti 1.75 1.75 0.00; Ti -1.75 1.75 0.00; Al 0.00 -1.92 -2.26; Al 1.92 0.00 -2.26; Al -1.92 0.00 -2.26; Al 0.00 1.92 -2.26; Al -1.92 0.00 2.26; Al 1.92 0.00 2.26; Al 0.00 1.92 2.26; Al 0.00 -1.92 2.26"}}, "at the Ti vacancy": {"lone vacancy's formation energy, eV": {"r²SCAN": 2.73, "r²SCAN+rVV10": 2.78, "PBEsol": 2.59, "RPBE": 2.4}, "solution energy, with the making of the vacancy, eV": {"from S₂ gas": {"static": {"r²SCAN": 1.53, "r²SCAN+rVV10": 1.33, "PBEsol": 0.83, "RPBE": 1.56}, "with zero-point energies": {"r²SCAN": 1.55, "r²SCAN+rVV10": 1.35, "PBEsol": 0.85, "RPBE": 1.58}}, "from H₂S, leaving H₂": {"static": {"r²SCAN": 2.35, "r²SCAN+rVV10": 2.15, "PBEsol": 1.8, "RPBE": 2.33}, "with zero-point energies": {"r²SCAN": 2.26, "r²SCAN+rVV10": 2.05, "PBEsol": 1.71, "RPBE": 2.24}}}, "binding energy, eV": {"static": {"r²SCAN": 2.6, "r²SCAN+rVV10": 2.7, "PBEsol": 2.59, "RPBE": 2.36}, "with zero-point energies": {"r²SCAN": 2.63, "r²SCAN+rVV10": 2.73, "PBEsol": 2.62, "RPBE": 2.39}}, "agreement": "r²SCAN, r²SCAN+rVV10, PBEsol and RPBE put the static binding energy from 2.36 to 2.70 eV, a spread of 13% of r²SCAN's value.", "log₁₀ of the vacancies per host atom that would trap half of the guests": {"100 °C": {"r²SCAN": -36.7, "r²SCAN+rVV10": -38.0, "PBEsol": -36.5, "RPBE": -33.5}, "400 °C": {"r²SCAN": -21.0, "r²SCAN+rVV10": -21.7, "PBEsol": -20.9, "RPBE": -19.2}, "800 °C": {"r²SCAN": -13.7, "r²SCAN+rVV10": -14.2, "PBEsol": -13.7, "RPBE": -12.6}}, "in r²SCAN": {"form": "The guest is on a site of Al, 0.21 Å from its centre. An atom of Al (2.9 Å from the guest) stands on a site of Ti.", "guest's nearest atoms' distances, Å": {"Ti": [2.38, 2.48, 2.48], "Al": [2.87, 2.87, 2.87, 2.87, 2.89, 3.03, 3.03, 3.03, 3.03]}, "guest's Bader charge, e": -1.45, "guest's Bader volume, Å³": 20.2, "quanta of the guest's vibrations, meV": [24, 30, 31], "relaxation volume, Å³": -0.9, "strain energy of the fixed cell, eV": 0.0, "atoms around the guest (x y z from it, Å)": "Ti -1.68 1.68 0.00; Ti -1.62 -1.88 0.00; Ti 1.88 1.62 0.00; Al -1.78 -0.13 -2.24; Al 0.13 1.78 -2.24; Al -1.78 -0.13 2.24; Al 0.13 1.78 2.24; Al 2.04 -2.04 0.00; Al 0.12 -2.06 -2.22; Al 2.06 -0.12 -2.22; Al 2.06 -0.12 2.22; Al 0.12 -2.06 2.22"}}}, "run_times": ["a perfect crystal, relaxed in r²SCAN in VASP, 4 runs (1 to 4 atoms): 50 to 917 s each on 32 vCPUs (AMD EPYC, Intel Xeon).", "a perfect crystal, relaxed in PBEsol in VASP, 3 runs (1 to 4 atoms): 27 to 326 s each on 32 vCPUs (AMD EPYC).", "a perfect crystal, relaxed in RPBE in VASP, 3 runs (1 to 4 atoms): 27 to 406 s each on 32 vCPUs (AMD EPYC).", "a perfect crystal, relaxed in r²SCAN+rVV10 in VASP, 3 runs (1 to 4 atoms): 52 to 873 s each on 32 vCPUs (AMD EPYC).", "a reference gas, relaxed in r²SCAN in VASP, with its vibrations, 3 runs (2 to 3 atoms): 197 to 384 s each on 16 vCPUs (AMD EPYC).", "a reference gas, relaxed in PBEsol in VASP, with its vibrations, 3 runs (2 to 3 atoms): 159 to 232 s each on 16 vCPUs (AMD EPYC).", "a reference gas, relaxed in RPBE in VASP, with its vibrations, 3 runs (2 to 3 atoms): 90 to 222 s each on 16 vCPUs (AMD EPYC, Intel Xeon).", "a reference gas, relaxed in r²SCAN+rVV10 in VASP, with its vibrations, 3 runs (2 to 3 atoms): 550 to 1,131 s each on 16 vCPUs (AMD EPYC, Intel Xeon).", "single points in r²SCAN and r²SCAN+rVV10 in VASP, with Bader charges by critic2, and r²SCAN's levels on the fine mesh, 12 runs (107 to 109 atoms): 2,402 to 4,507 s each on 32 vCPUs (AMD EPYC, Intel Xeon).", "a PBEsol single point in VASP, on the coarse mesh, 12 runs (107 to 109 atoms): 308 to 671 s each on 16 vCPUs (AMD EPYC, Intel Xeon).", "a RPBE single point in VASP, on the coarse mesh, 12 runs (107 to 109 atoms): 467 to 1,560 s each on 16 vCPUs (AMD EPYC, Intel Xeon).", "a search for forms and paths with the learned potential PET-MAD-S 1.6, which only proposes structures (109 atoms): 982 s on 8 vCPUs (Intel Xeon).", "a search for forms and paths with the learned potential PET-OMat-S 1.0, which only proposes structures (109 atoms): 737 s on 8 vCPUs (Intel Xeon).", "the choice of the next runs, with any further paths from the learned potential PET-MAD-S 1.6, 10 runs: 2 to 258 s each on 4 vCPUs (AMD EPYC).", "a r²SCAN single point in VASP, to screen a proposed structure, 41 runs (107 to 109 atoms): 339 to 1,479 s each on 16 vCPUs (AMD EPYC, Intel Xeon).", "a r²SCAN relaxation in VASP, with the guest's force constants, 11 runs (108 to 109 atoms): 1,097 to 2,422 s each on 32 vCPUs (AMD EPYC, Intel Xeon).", "a r²SCAN search for a saddle in VASP, with the guest's force constants and a descent to its ends, 9 runs (109 atoms): 2,125 to 12,072 s each on 32 vCPUs (AMD EPYC, Intel Xeon).", "a r²SCAN search for a saddle in VASP, from an elastic band, with the guest's force constants and a descent to its ends, 2 runs (109 atoms): 2,657 to 10,553 s each on 32 vCPUs (AMD EPYC, Intel Xeon).", "PBEsol single points in VASP, with and without spin, 4 runs (108 to 109 atoms): 917 to 1,702 s each on 16 vCPUs (AMD EPYC, Intel Xeon).", "a search for single sites' forms with the learned potential PET-MAD-S 1.6, which only proposes structures, 2 runs (107 atoms): 213 to 386 s each on 4 vCPUs (AMD EPYC).", "a search for single sites' forms with the learned potential PET-OMat-S 1.0, which only proposes structures, 2 runs (107 atoms): 177 to 222 s each on 4 vCPUs (AMD EPYC).", "a r²SCAN relaxation in VASP, 3 runs (107 atoms): 594 to 617 s each on 32 vCPUs (AMD EPYC, Intel Xeon).", "a search for the guest's forms at a vacancy with the learned potential PET-MAD-S 1.6, which only proposes structures, 4 runs (108 atoms): 173 to 275 s each on 8 vCPUs (AMD EPYC, Intel Xeon).", "a search for the guest's forms at a vacancy with the learned potential PET-OMat-S 1.0, which only proposes structures, 2 runs (108 atoms): 88 to 111 s each on 8 vCPUs (Intel Xeon)."]}